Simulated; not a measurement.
{"material": "P6₃/mmc Ti₃Al(0001) on Pnma BaCu₂S₂(100)", "family": "metals on semiconductors and insulators", "design": {"substrate": "BaCu2S2", "film": "Ti3Al", "fit": 1}, "method": "One abrupt interface between two stoichiometric slabs in vacuum, at 0 K, with the film strained to the substrate. Indices are on the axes of each space group's standard setting. Each crystal was relaxed beforehand in r²SCAN+rVV10 in VASP. The learned potential PET-MAD ranked its faces and endings, and with D3 chose the arrangement, and but for magnetic metals and some other magnets set the film's thinning and inner displacements and each slab's far face, which DFT holds as they are. r²SCAN+rVV10 in our DFT code (PAW, 480 eV, dipole correction) relaxed up to 6 Å on each side of the interface, and the same atoms of each slab alone, for up to three pairs of endings. The values are those of the pair with the highest work of separation less the cost of its two cuts, which is the potential's less what the bare slabs gain in DFT. Band edges are those of the unstrained bulk crystals in HSE06, plus any spin–orbit shift from r²SCAN in VASP, lined up by the atoms' potentials in each slab's middle, and followed to the interface along any field there.", "check_against_measurements": {"summary": "The barriers were compared with published measurements on 249 pairs, whatever face was measured and with a pair's two barriers related by its measured gap, and were 0.45 eV off for electrons and 0.53 for holes (root mean square), with the largest misses on wide gaps. Their differences between two substrates under one metal beat predicting none, though for electrons only narrowly without the gaps of over 5 eV, but those between two metals on one substrate didn't: they were 0.44 eV off against 0.38, though 70% of those measured at 0.2 eV or more had the right sign. The works were compared with those of 62 pairs, mostly from liquid drops on ceramics or glass and then raised by 28% (the median by which the solid metals' calculated surface energies exceed their liquids' measured surface tensions), and were 0.76 J/m² too high on average, most of all on nitrides, SiC and diamond, and their differences were worse than predicting none (1.04 against 0.54 J/m²). The dipole is unchecked. Where two metals' barriers were calculated to differ by 0.65 eV or more, the measured difference was typically a third of that, so a ranking of metals is the calculation's, and may not hold in real contacts. The 25 electron barriers that were calculated at 0.6 eV or less, with 1.5 eV or more for holes, were 0.5 eV too low on average. About a fifth of the library was added after this comparison: most of its magnets, ordered alloys and semimetals, every crystal of over 24 atoms, and those with Pr, Nd or a noble gas. Eleven electron barriers with those metals, seven of them Cr's, were then 0.77 eV off, or 0.43 without Cr on BN, which was 2.2 eV too low. Three more were stopped unfinished.", "properties": {"electron barrier": {"bar": "missed, with an error in a change of substrate of 0.63 eV, against a bar of 0.40 and 1.31 for predicting no change", "least_change_taken_as_resolved": "0.65 eV"}, "hole barrier": {"bar": "missed, with an error in a change of substrate of 0.80 eV, against a bar of 0.40 and 1.71 for predicting no change", "least_change_taken_as_resolved": "0.8 eV"}}, "failed": {"a barrier's change between two metals on one substrate": "an error of 0.44 eV, against a bar of 0.40 and 0.38 for predicting no change", "work of separation": "an error in a change of 1.04 J/m², against a bar of 0.45 and 0.54 for predicting no change"}}, "known_limit": "Against measurements of liquid metals on crystals with a gap, this method's works of separation did worse than predicting no change. They are those of ideal, clean faces, and can be many times the measured ones, above all on diamond, SiC and nitrides.", "warnings": ["Nothing tests how far the two crystals would react in time, or whether this interface could be grown. Other faces, endings or oxygen contents can give very different values."], "caution": "Some of these results are doubtful; see the notes after them.", "substrate": {"formula": "BaCu2S2", "space_group": "Pnma", "lattice_lengths_A": [9.189, 4.003, 10.32], "face": "(100)", "cells_in_the_ending": 1, "outer_planes_before_relaxing": "Cu₂, S at 0.6 Å, S at 0.9 Å, Cu₂ at 1.4 Å", "on_the_relaxed_bare_face": "each element's outermost atom lies at a depth of 0.0 Å for Cu, 0.2 Å for S and 2.7 Å for Ba", "hse06_gap_eV": 2.03, "r2scan_rvv10_gap_without_spin_orbit_coupling_eV": 1.29, "spin_orbit_coupling_included": true, "bare_ionisation_energy_eV": 5.65, "bare_electron_affinity_eV": 3.62}, "film": {"formula": "Ti3Al", "space_group": "P6_3/mmc", "lattice_lengths_A": [5.74, 5.74, 4.624], "face": "(0001)", "cells_in_the_ending": 1, "outer_planes_before_relaxing": "Ti₃Al, Ti₃Al at 2.3 Å", "on_the_relaxed_bare_face": "each element's outermost atom lies at a depth of 0.0 Å for Al and 0.2 Å for Ti", "note": "The lattice lengths are the unstrained crystal's, and the bare levels the strained film's.", "bare_work_function_eV": 4.12}, "fit": "4 cells of Ti₃Al(0001) on 3 of BaCu₂S₂(100), with [1-100] along [001], in 123.9 Å² and 230 atoms; the film is strained by +4.6% and +3.8% in the plane and −2.3% along its normal", "values": {"electron_barrier_eV": 0.96, "hole_barrier_eV": 1.07, "work_of_separation_J_per_m2": 3.23, "shortest_distance_across_A": 2.4, "interface_dipole_eV": -0.46}, "standard_errors": {}, "definitions": {"electron_barrier_eV": "The substrate's conduction edge less the Fermi level.", "hole_barrier_eV": "The Fermi level less the substrate's valence edge.", "work_of_separation_J_per_m2": "The energy to part the interface into two relaxed slabs, with the film still strained.", "shortest_distance_across_A": "The shortest distance between an atom of the substrate and one of the film.", "interface_dipole_eV": "How far joining raises the film's levels against the substrate's, from where a common vacuum level puts them."}, "search": ["the learned potential PET-MAD, with D3's dispersion, relaxed 48 placings of 3 pairs of endings, and has a work of separation of 3.30 J/m² for this one", "BaCu₂S₂ ends, before relaxing and in one cell of its face, in Cu₂, S at 0.6 Å, S at 0.9 Å, Cu₂ at 1.4 Å", "Ti₃Al ends, before relaxing and in one cell of its face, in Ti₃Al, Ti₃Al at 2.3 Å"], "other_endings": ["in the same DFT with BaCu₂S₂ ending in Ba, S at 0.8 Å, Cu₂ at 1.6 Å, S at 2.0 Å (the cut goes through a plane of Ba₂, and leaves it partly filled, with Ba), which ranks 1.14 J/m² behind: electron barrier 1.52 eV, hole barrier 0.51 eV, dipole +0.93 eV and work of separation 2.10 J/m², with a bare ionisation energy of 3.70 eV for BaCu₂S₂ and Ti–S nearest across (its joined cell's furthest atom, of Cu, moved 3.85 Å; less sure, for charge in r²SCAN's own bands, a rearranged joined cell, a rearranged bare slab and the start of a reaction or of mixing)"], "bonding": "shortest distance across 2.40 Å (Ti–S, the film's atom first); contacts within 1.17 times their covalent radii and 0.7 Å of both atoms' shortest: Ti–S 13.7 per nm² at 2.40–2.61 Å, Al–Cu 7.3 per nm² at 2.41–2.74 Å, Ti–Cu 16.9 per nm² at 2.44–3.12 Å", "structure": {"cell_A": [[0.0, 10.32, 0.0], [-12.009, 0.0, 0.0], [0.0, 0.0, 46.08]], "symbols": "S Ba Ba S Cu Cu S S Cu Cu S Ba Ba S Cu Cu S S Cu Cu S Ba Ba S Cu Cu S S Cu Cu S Ba Ba S Cu Cu S S Cu Cu S Ba Ba S Cu Cu S S Cu Cu S Ba Ba S Cu Cu S S Cu Cu S Ba Ba S Cu Cu S S Cu Cu S Ba Ba S Cu Cu S S Cu Cu S Ba Ba S Cu Cu S S Cu Cu S Ba Ba S Cu Cu S S Cu Cu S Ba Ba S Cu Cu S S Cu Cu S Ba Ba S Cu Cu S S Cu Cu S Ba Ba S Cu Cu S S Cu Cu S Ba Ba S Cu Cu S S Cu Cu S Ba Ba S Cu Cu S S Cu Cu Ti Ti Ti Al Ti Ti Ti Al Ti Ti Ti Al Ti Ti Ti Al Ti Ti Ti Al Ti Ti Ti Al Ti Ti Ti Al Ti Ti Ti Al Ti Ti Ti Al Ti Ti Ti Al Ti Ti Ti Al Ti Ti Ti Al Ti Ti Ti Al Ti Ti Ti Al Ti Ti Ti Al Ti Ti Ti Al Ti Ti Ti Al Ti Ti Ti Al Ti Ti Ti Al Ti Ti Ti Al", "substrate_atoms": 150, "positions_from_the_learned_potential_A": [[-5.01, 4.75, 6.6], [-7.01, 6.8, 7.29], [-5.0, 1.93, 7.62], [-7.01, 9.92, 8.16], [-5.02, 4.75, 8.91], [-5.0, 9.12, 9.06], [-7.0, 3.42, 9.59], [-5.0, 6.9, 9.87], [-7.01, 1.11, 10.2], [-7.02, 5.64, 10.47], [-5.0, 0.4, 11.14], [-7.01, 8.5, 11.88], [-5.0, 3.33, 12.07], [-7.01, 5.58, 12.84], [-5.0, 0.45, 13.53], [-5.0, 6.32, 13.77], [-7.01, 1.73, 14.1], [-5.0, 8.59, 14.46], [-7.01, 4.0, 14.79], [-7.01, 9.87, 15.03], [-5.0, 4.74, 15.73], [-7.01, 6.99, 16.49], [-5.0, 1.83, 16.67], [-7.01, 9.9, 17.43], [-5.0, 4.71, 18.12], [-5.0, 9.16, 18.36], [-7.01, 3.43, 18.7], [-5.0, 6.89, 19.05], [-7.01, 1.16, 19.39], [-7.01, 5.61, 19.63], [-5.0, 0.42, 20.32], [-7.01, 8.49, 21.08], [-5.0, 3.33, 21.26], [-7.01, 5.58, 22.02], [-5.0, 0.45, 22.72], [-5.0, 6.32, 22.96], [-7.01, 1.73, 23.29], [-5.0, 8.59, 23.65], [-7.0, 4.01, 23.95], [-7.04, 9.84, 24.18], [-4.99, 4.81, 24.85], [-6.97, 6.95, 25.82], [-5.03, 1.95, 25.72], [-7.15, 9.96, 26.55], [-5.16, 2.42, 28.76], [-5.09, 9.65, 27.45], [-8.02, 2.77, 28.78], [-5.21, 7.91, 28.8], [-6.94, 0.62, 28.59], [-6.5, 4.48, 28.48], [-1.0, 4.75, 6.6], [-3.01, 6.8, 7.29], [-1.0, 1.93, 7.62], [-3.0, 9.92, 8.16], [-1.01, 4.75, 8.91], [-1.0, 9.12, 9.06], [-3.0, 3.42, 9.59], [-1.0, 6.9, 9.87], [-3.0, 1.11, 10.2], [-3.01, 5.64, 10.47], [-1.0, 0.4, 11.14], [-3.0, 8.5, 11.88], [-1.0, 3.33, 12.07], [-3.0, 5.58, 12.84], [-1.0, 0.45, 13.53], [-1.0, 6.32, 13.77], [-3.0, 1.73, 14.1], [-1.0, 8.59, 14.46], [-3.0, 4.0, 14.79], [-3.0, 9.87, 15.03], [-1.0, 4.74, 15.73], [-3.0, 6.99, 16.49], [-1.0, 1.83, 16.67], [-3.0, 9.9, 17.43], [-1.0, 4.71, 18.12], [-1.0, 9.16, 18.36], [-3.0, 3.43, 18.7], [-1.0, 6.89, 19.05], [-3.0, 1.16, 19.39], [-3.0, 5.61, 19.63], [-1.0, 0.42, 20.32], [-3.0, 8.49, 21.08], [-1.0, 3.33, 21.26], [-3.0, 5.58, 22.02], [-1.0, 0.45, 22.72], [-1.0, 6.32, 22.96], [-3.0, 1.73, 23.29], [-1.0, 8.59, 23.65], [-2.99, 3.99, 23.96], [-3.01, 9.85, 24.18], [-1.01, 4.72, 24.92], [-3.0, 6.97, 25.64], [-1.0, 1.83, 25.88], [-2.97, 9.9, 26.6], [-0.52, 4.75, 28.39], [-1.3, 9.47, 28.36], [-2.5, 2.81, 28.63], [-2.31, 6.18, 28.54], [-3.33, 0.61, 28.63], [-4.08, 4.62, 28.46], [-9.01, 4.75, 6.6], [-11.01, 6.8, 7.29], [-9.01, 1.93, 7.62], [-11.01, 9.92, 8.16], [-9.02, 4.75, 8.91], [-9.01, 9.12, 9.06], [-11.01, 3.42, 9.59], [-9.01, 6.9, 9.87], [-11.01, 1.11, 10.2], [-11.02, 5.64, 10.47], [-9.01, 0.4, 11.14], [-11.01, 8.5, 11.88], [-9.01, 3.33, 12.07], [-11.01, 5.58, 12.84], [-9.01, 0.45, 13.53], [-9.01, 6.32, 13.77], [-11.01, 1.73, 14.1], [-9.01, 8.59, 14.46], [-11.01, 4.0, 14.79], [-11.01, 9.87, 15.03], [-9.01, 4.74, 15.73], [-11.01, 6.99, 16.49], [-9.01, 1.83, 16.67], [-11.01, 9.9, 17.43], [-9.01, 4.71, 18.12], [-9.01, 9.16, 18.36], [-11.01, 3.43, 18.7], [-9.01, 6.89, 19.05], [-11.01, 1.16, 19.39], [-11.01, 5.61, 19.63], [-9.01, 0.42, 20.32], [-11.01, 8.49, 21.08], [-9.01, 3.33, 21.26], [-11.01, 5.58, 22.02], [-9.01, 0.45, 22.72], [-9.01, 6.32, 22.96], [-11.01, 1.73, 23.29], [-9.01, 8.59, 23.65], [-11.01, 3.95, 23.99], [-11.0, 9.85, 24.15], [-8.98, 4.76, 24.85], [-11.0, 6.87, 25.5], [-9.09, 1.94, 25.93], [-10.89, 9.74, 26.49], [-10.44, 5.87, 28.57], [-9.07, 9.59, 28.25], [-11.23, 2.84, 28.34], [-8.2, 6.17, 28.58], [-11.24, 0.55, 28.37], [-11.17, 8.28, 28.39], [-6.84, 7.08, 39.37], [-8.22, 4.69, 39.37], [-9.61, 7.09, 39.37], [-5.22, 4.57, 39.48], [-6.69, 3.73, 37.22], [-5.22, 6.27, 37.23], [-3.74, 3.73, 37.22], [-8.22, 6.29, 37.15], [-6.75, 7.12, 34.93], [-8.22, 4.6, 34.93], [-9.69, 7.12, 34.93], [-5.22, 4.56, 34.93], [-6.72, 3.8, 32.74], [-5.21, 6.31, 32.68], [-3.76, 3.8, 32.74], [-8.24, 6.3, 32.66], [-6.78, 7.08, 30.4], [-8.32, 4.59, 30.49], [-9.68, 7.27, 30.46], [-5.25, 4.54, 30.59], [-0.83, 7.08, 39.37], [-2.22, 4.69, 39.37], [-3.61, 7.09, 39.37], [-11.23, 4.57, 39.48], [-0.69, 3.73, 37.22], [-11.22, 6.27, 37.23], [-9.75, 3.73, 37.22], [-2.21, 6.29, 37.15], [-0.74, 7.12, 34.93], [-2.21, 4.6, 34.93], [-3.69, 7.12, 34.93], [-11.22, 4.56, 34.93], [-0.71, 3.66, 32.63], [-11.23, 6.28, 32.65], [-9.76, 3.68, 32.65], [-2.18, 6.29, 32.63], [-0.65, 7.01, 30.2], [-2.24, 4.52, 30.5], [-3.67, 7.04, 30.4], [-11.24, 4.54, 30.54], [-9.84, 1.92, 39.37], [-11.22, 9.86, 39.37], [-0.61, 1.93, 39.37], [-8.23, 9.73, 39.48], [-9.69, 8.89, 37.22], [-8.22, 1.11, 37.23], [-6.75, 8.89, 37.22], [-11.22, 1.13, 37.15], [-9.75, 1.96, 34.93], [-11.22, 9.76, 34.93], [-0.68, 1.96, 34.93], [-8.22, 9.72, 34.93], [-9.66, 8.89, 32.72], [-8.35, 1.12, 32.69], [-6.75, 8.92, 32.65], [-11.24, 1.15, 32.61], [-9.84, 1.96, 30.25], [-11.26, 9.66, 30.55], [-0.69, 1.93, 30.18], [-8.19, 9.77, 30.5], [-3.84, 1.92, 39.37], [-5.22, 9.86, 39.37], [-6.61, 1.93, 39.37], [-2.22, 9.73, 39.48], [-3.69, 8.89, 37.22], [-2.21, 1.11, 37.23], [-0.74, 8.89, 37.22], [-5.22, 1.13, 37.15], [-3.75, 1.96, 34.93], [-5.22, 9.76, 34.93], [-6.69, 1.96, 34.93], [-2.21, 9.72, 34.93], [-3.72, 8.89, 32.67], [-2.1, 1.08, 32.69], [-0.76, 8.79, 32.68], [-5.22, 1.08, 32.75], [-3.69, 1.99, 30.72], [-5.19, 9.82, 30.39], [-6.73, 1.99, 30.71], [-2.25, 9.69, 30.54]], "relaxed_positions_A": [[-5.01, 4.75, 6.6], [-7.01, 6.8, 7.29], [-5.0, 1.93, 7.62], [-7.01, 9.92, 8.16], [-5.02, 4.75, 8.91], [-5.0, 9.12, 9.06], [-7.0, 3.42, 9.59], [-5.0, 6.9, 9.87], [-7.01, 1.11, 10.2], [-7.02, 5.64, 10.47], [-5.0, 0.4, 11.14], [-7.01, 8.5, 11.88], [-5.0, 3.33, 12.07], [-7.01, 5.58, 12.84], [-5.0, 0.45, 13.53], [-5.0, 6.32, 13.77], [-7.01, 1.73, 14.1], [-5.0, 8.59, 14.46], [-7.01, 4.0, 14.79], [-7.01, 9.87, 15.03], [-5.0, 4.74, 15.73], [-7.01, 6.99, 16.49], [-5.0, 1.83, 16.67], [-7.01, 9.9, 17.43], [-5.0, 4.71, 18.12], [-5.0, 9.16, 18.36], [-7.01, 3.43, 18.7], [-5.0, 6.89, 19.05], [-7.01, 1.16, 19.39], [-7.01, 5.61, 19.63], [-5.0, 0.42, 20.32], [-7.01, 8.49, 21.08], [-5.0, 3.33, 21.26], [-7.01, 5.58, 22.02], [-5.0, 0.45, 22.72], [-5.0, 6.32, 22.96], [-7.01, 1.73, 23.29], [-5.0, 8.59, 23.65], [-7.01, 4.0, 23.97], [-7.04, 9.86, 24.2], [-5.0, 4.79, 24.8], [-6.96, 6.94, 25.84], [-5.02, 1.94, 25.75], [-7.16, 9.94, 26.58], [-5.14, 2.44, 28.8], [-5.09, 9.67, 27.52], [-7.98, 2.76, 28.79], [-5.2, 7.85, 28.8], [-6.95, 0.61, 28.62], [-6.46, 4.47, 28.46], [-1.0, 4.75, 6.6], [-3.01, 6.8, 7.29], [-1.0, 1.93, 7.62], [-3.0, 9.92, 8.16], [-1.01, 4.75, 8.91], [-1.0, 9.12, 9.06], [-3.0, 3.42, 9.59], [-1.0, 6.9, 9.87], [-3.0, 1.11, 10.2], [-3.01, 5.64, 10.47], [-1.0, 0.4, 11.14], [-3.0, 8.5, 11.88], [-1.0, 3.33, 12.07], [-3.0, 5.58, 12.84], [-1.0, 0.45, 13.53], [-1.0, 6.32, 13.77], [-3.0, 1.73, 14.1], [-1.0, 8.59, 14.46], [-3.0, 4.0, 14.79], [-3.0, 9.87, 15.03], [-1.0, 4.74, 15.73], [-3.0, 6.99, 16.49], [-1.0, 1.83, 16.67], [-3.0, 9.9, 17.43], [-1.0, 4.71, 18.12], [-1.0, 9.16, 18.36], [-3.0, 3.43, 18.7], [-1.0, 6.89, 19.05], [-3.0, 1.16, 19.39], [-3.0, 5.61, 19.63], [-1.0, 0.42, 20.32], [-3.0, 8.49, 21.08], [-1.0, 3.33, 21.26], [-3.0, 5.58, 22.02], [-1.0, 0.45, 22.72], [-1.0, 6.32, 22.96], [-3.0, 1.73, 23.29], [-1.0, 8.59, 23.65], [-2.99, 3.99, 23.97], [-3.0, 9.87, 24.2], [-1.01, 4.73, 24.9], [-3.02, 6.95, 25.68], [-1.02, 1.84, 25.92], [-2.97, 9.88, 26.62], [-0.49, 4.76, 28.47], [-1.26, 9.48, 28.39], [-2.53, 2.82, 28.68], [-2.32, 6.19, 28.58], [-3.31, 0.6, 28.66], [-4.07, 4.64, 28.45], [-9.01, 4.75, 6.6], [-11.01, 6.8, 7.29], [-9.01, 1.93, 7.62], [-11.01, 9.92, 8.16], [-9.02, 4.75, 8.91], [-9.01, 9.12, 9.06], [-11.01, 3.42, 9.59], [-9.01, 6.9, 9.87], [-11.01, 1.11, 10.2], [-11.02, 5.64, 10.47], [-9.01, 0.4, 11.14], [-11.01, 8.5, 11.88], [-9.01, 3.33, 12.07], [-11.01, 5.58, 12.84], [-9.01, 0.45, 13.53], [-9.01, 6.32, 13.77], [-11.01, 1.73, 14.1], [-9.01, 8.59, 14.46], [-11.01, 4.0, 14.79], [-11.01, 9.87, 15.03], [-9.01, 4.74, 15.73], [-11.01, 6.99, 16.49], [-9.01, 1.83, 16.67], [-11.01, 9.9, 17.43], [-9.01, 4.71, 18.12], [-9.01, 9.16, 18.36], [-11.01, 3.43, 18.7], [-9.01, 6.89, 19.05], [-11.01, 1.16, 19.39], [-11.01, 5.61, 19.63], [-9.01, 0.42, 20.32], [-11.01, 8.49, 21.08], [-9.01, 3.33, 21.26], [-11.01, 5.58, 22.02], [-9.01, 0.45, 22.72], [-9.01, 6.32, 22.96], [-11.01, 1.73, 23.29], [-9.01, 8.59, 23.65], [-11.01, 3.95, 23.99], [-10.99, 9.88, 24.18], [-8.99, 4.77, 24.85], [-11.01, 6.89, 25.5], [-9.08, 1.95, 25.96], [-10.91, 9.75, 26.51], [-10.4, 5.87, 28.6], [-9.08, 9.59, 28.28], [-11.22, 2.82, 28.38], [-8.12, 6.18, 28.62], [-11.22, 0.54, 28.41], [-11.15, 8.26, 28.43], [-6.83, 7.06, 39.41], [-8.21, 4.68, 39.41], [-9.6, 7.07, 39.4], [-5.21, 4.55, 39.52], [-6.68, 3.71, 37.26], [-5.21, 6.25, 37.26], [-3.73, 3.71, 37.26], [-8.21, 6.27, 37.18], [-6.74, 7.1, 34.97], [-8.21, 4.58, 34.97], [-9.68, 7.1, 34.97], [-5.21, 4.54, 34.97], [-6.72, 3.81, 32.77], [-5.19, 6.29, 32.72], [-3.73, 3.8, 32.77], [-8.23, 6.28, 32.71], [-6.75, 7.07, 30.46], [-8.29, 4.58, 30.5], [-9.63, 7.21, 30.48], [-5.22, 4.48, 30.62], [-0.83, 7.06, 39.41], [-2.21, 4.68, 39.41], [-3.6, 7.07, 39.4], [-11.22, 4.55, 39.52], [-0.68, 3.71, 37.26], [-11.21, 6.25, 37.26], [-9.74, 3.71, 37.26], [-2.21, 6.27, 37.18], [-0.73, 7.1, 34.97], [-2.21, 4.58, 34.97], [-3.68, 7.1, 34.97], [-11.21, 4.54, 34.97], [-0.7, 3.64, 32.65], [-11.22, 6.31, 32.66], [-9.69, 3.66, 32.67], [-2.17, 6.28, 32.69], [-0.63, 6.95, 30.26], [-2.22, 4.53, 30.54], [-3.66, 7.02, 30.44], [-11.19, 4.51, 30.58], [-9.83, 1.9, 39.41], [-11.22, 9.84, 39.41], [-0.6, 1.91, 39.4], [-8.22, 9.71, 39.52], [-9.68, 8.87, 37.26], [-8.21, 1.09, 37.26], [-6.74, 8.87, 37.26], [-11.21, 1.11, 37.18], [-9.74, 1.94, 34.97], [-11.21, 9.74, 34.97], [-0.68, 1.94, 34.97], [-8.21, 9.71, 34.97], [-9.65, 8.83, 32.73], [-8.36, 1.09, 32.72], [-6.74, 8.89, 32.68], [-11.22, 1.16, 32.66], [-9.8, 1.94, 30.3], [-11.23, 9.65, 30.6], [-0.69, 1.92, 30.24], [-8.18, 9.77, 30.53], [-3.83, 1.9, 39.41], [-5.21, 9.84, 39.41], [-6.6, 1.91, 39.4], [-2.21, 9.71, 39.52], [-3.68, 8.87, 37.26], [-2.2, 1.09, 37.26], [-0.73, 8.87, 37.26], [-5.21, 1.11, 37.18], [-3.74, 1.94, 34.97], [-5.21, 9.74, 34.97], [-6.68, 1.94, 34.97], [-2.21, 9.71, 34.97], [-3.72, 8.88, 32.69], [-2.05, 1.07, 32.72], [-0.77, 8.76, 32.71], [-5.21, 1.03, 32.79], [-3.69, 1.93, 30.78], [-5.2, 9.81, 30.4], [-6.71, 1.96, 30.76], [-2.24, 9.71, 30.59]], "largest_force_eV_per_A": 0.025}, "notes_on_the_results": {"warnings": ["The joined cell has rearranged, moving an atom of Cu in BaCu₂S₂ by 2.7 Å, and another search could end elsewhere.", "The crystals have begun to react or mix, and the values include that. These atoms have lost at least half of their shortest bonds to their own crystal, and are bonded to the other: 4 S of BaCu₂S₂ (from Cu to Ti), 1 Cu of BaCu₂S₂ (from S to Al) and 1 Cu of BaCu₂S₂ (from S to Ti)."]}, "run_times": ["structure search with the learned potential PET-MAD and D3 (230 atoms): 871 s on 16 vCPUs (AMD EPYC).", "r²SCAN+rVV10 potentials and edges of a bulk crystal in our DFT code (20 atoms): 8 s on 16 vCPUs (AMD EPYC).", "HSE06 band edges of a bulk crystal in our DFT code (20 atoms): 9 s on 60 vCPUs (AMD EPYC).", "r²SCAN+rVV10 relaxation of a slab in our DFT code, 5 runs (80 to 230 atoms): 119 to 2,309 s each on 16 vCPUs (AMD EPYC).", "r²SCAN+rVV10 single point of a slab in our DFT code, 4 runs (150 to 230 atoms): 196 to 703 s each on 60 vCPUs (AMD EPYC).", "r²SCAN+rVV10 single point of a slab in our DFT code (80 atoms): 84 s on 16 vCPUs (AMD EPYC)."]}